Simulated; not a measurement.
{"property": "ideal tensile strength", "host": "Ti2AlC", "host_structure": "MAX-phase", "load": "tension along [0 0 0 1]", "series": ["Ideal strengths of MAX-phase Ti2AlC", "The ideal strength of MAX-phase crystals in tension along [0 0 0 1]"], "definition": "The crystal is stretched along [0 0 0 1], which is z, with its atoms and the other five stresses relaxed. The x axis is along [2 -1 -1 0]. The ideal strength is the first peak of the true stress against the engineering strain, along a path that keeps the cell's periodicity and the symmetry that the load leaves. It is an upper bound for a crystal with no defects, and real ones usually fail far below it.", "method": "r²SCAN, PBEsol and RPBE each relaxed the crystal and followed its own path, in VASP 6.6.1 (a patched build), in a cell of 8 atoms with 1,024 k-points and Methfessel–Paxton smearing of 0.2 eV. All values are from plane waves to 600 eV and the PAW datasets Ti_sv_GW, Al and C_GW_new. Stresses were corrected for the basis's Pulay stress. An optimiser of ours relaxed whatever the load's symmetry leaves free, until what was left should change the stress by about 1% or 0.02 GPa, though a point, even the peak, can be some 6% high where the crystal is about to give way. The highest point was then nudged, within that symmetry, and relaxed again more tightly. A fall of under 2% or 0.12 GPa isn't counted as a peak. The peak is the highest calculated point, so its strain can be off by half a step, and its stress can be about 2% low. The runs had no spin, and at the highest stress a start from parallel moments found no lower state. r²SCAN's path was tested near its highest stress, and further back if it was unstable there. The test took the phonons by finite displacements (Phonopy), at the 4 wavevectors of a supercell of 32 atoms with 192 k-points, and long waves in every direction from the elastic constants under that stress. It misses instabilities at other wavevectors, and any that has healed by that strain. Wavevectors are in the conventional cell's reciprocal vectors. There is no spin–orbit coupling, zero-point motion or temperature.", "known_errors": "On the cases calculated so far, the main method missed its check against published measurements, most of them taken from abstracts or at second hand: the limit in tension should be at least the strength of the best whiskers, nanowires and sheets, and was 2.4 times that at the median of 31 axes. But it was over 10% below in 5, mostly fcc metals along [1 1 0], whose measurements are themselves doubtful. Over all, the order was right in 84% of the pairs whose measurements differ by over 30%. In a sample of cases, a finer k-mesh with less smearing moved most peaks by under 1%, but several metals' by up to 7%. Where a curve pauses, the mesh can also decide whether that pause counts as the first peak, and so change the value severalfold. Single points in a second code, our DFT code, on the same structures gave most peak stresses within 2%, and all over 1 GPa within 6%. A metal's first slope is less certain than its peak. ", "peak_stress_GPa": {"r2SCAN": 27.6, "PBEsol": 26.7, "RPBE": 23.9}, "agreement": "The methods span 3.7 GPa, or 14% of their mean size.", "strain_at_the_peak_percent": {"r2SCAN": 22.5, "PBEsol": 22.5, "RPBE": 22.5}, "how_the_path_ends": {"r2SCAN, PBEsol and RPBE": "The stress passes through a smooth peak."}, "earlier_instability": "In r²SCAN no tested phonon or long wave is clearly unstable at a strain of 17.5%, where the stress is 97% of its highest.", "peak_stress_over_modulus_under_this_load_r2SCAN": 0.101, "unstrained_crystal": {"space_group": "P6_3/mmc (194)", "conventional_cell_to_which_the_indices_refer": {"r2SCAN": {"a_ang": 3.055, "c_ang": 13.712, "gamma": 120.0}, "PBEsol": {"a_ang": 3.038, "c_ang": 13.639, "gamma": 120.0}, "RPBE": {"a_ang": 3.085, "c_ang": 13.837, "gamma": 120.0}}, "modulus_under_this_load_from_the_elastic_constants_r2SCAN_GPa": 274, "the_same_from_a_parabola_through_the_path's_first_three_points_r2SCAN_GPa": 274, "structure_r2SCAN": {"cell_ang": [[3.055, 0.0, 0.0], [-1.527, 2.645, 0.0], [0.0, 0.0, 13.712]], "atoms_ang": ["Ti 0.000 1.764 8.001", "Ti 1.527 0.882 1.145", "Ti 1.527 0.882 5.711", "Ti 0.000 1.764 12.567", "Al 0.000 1.764 3.428", "Al 1.527 0.882 10.284", "C 0.000 0.000 0.000", "C 0.000 0.000 6.856"]}}, "path_r2SCAN": {"columns": ["strain_percent", "stress_GPa", "energy_meV_per_atom", "volume_change_percent", "strain_along_x_percent", "strain_along_y_percent", "the_Ti–Al_bond_that_stretches_most_ang"], "rows": ["0.0 | 0.0 | 0.0 | 0.0 | 0.0 | 0.0 | 2.885", "1.0 | 2.69 | 1.2 | 0.7 | -0.1 | -0.1 | 2.906", "2.5 | 6.53 | 7.3 | 1.8 | -0.4 | -0.4 | 2.939", "5.0 | 12.3 | 27.8 | 3.7 | -0.6 | -0.6 | 2.995", "7.5 | 17.0 | 59.3 | 5.5 | -0.9 | -0.9 | 3.053", "10.0 | 20.7 | 99.6 | 7.3 | -1.2 | -1.2 | 3.11", "12.5 | 23.5 | 146.2 | 8.9 | -1.6 | -1.6 | 3.166", "15.0 | 25.5 | 197.4 | 10.7 | -1.9 | -1.9 | 3.226", "17.5 | 26.7 | 251.8 | 12.7 | -2.1 | -2.1 | 3.293", "20.0 | 27.4 | 308.1 | 14.8 | -2.2 | -2.2 | 3.361", "22.5 | 27.6 | 365.3 | 16.9 | -2.3 | -2.3 | 3.432", "25.0 | 27.1 | 422.0 | 19.1 | -2.4 | -2.4 | 3.506", "27.5 | 26.2 | 477.1 | 21.3 | -2.4 | -2.4 | 3.58"]}, "tests_of_stability_r2SCAN": {"columns": ["strain_percent", "lowest_phonon", "stiffness_of_the_softest_long_wave_GPa"], "rows": ["17.5 | 1.73 THz at Γ | 34.9"]}, "path_PBEsol_strain_percent_and_stress_GPa": "0.0 -0.01; 1.0 2.57; 2.5 6.25; 5.0 11.7; 7.5 16.2; 10.0 19.6; 12.5 22.3; 15.0 24.2; 17.5 25.6; 20.0 26.3; 22.5 26.7; 25.0 26.2; 27.5 25.4", "path_RPBE_strain_percent_and_stress_GPa": "0.0 0.0; 1.0 2.39; 2.5 5.79; 5.0 10.8; 7.5 14.9; 10.0 18.1; 12.5 20.4; 15.0 22.2; 17.5 23.2; 20.0 23.9; 22.5 23.9; 25.0 23.7; 27.5 22.7", "at_the_highest_stress_r2SCAN": {"space_group": "P6_3/mmc (194)", "stresses_xx_yy_zz_yz_xz_xy_GPa_tension_positive": [-0.01, -0.01, 27.6, 0.0, 0.0, 0.0], "bonds_in_the_cell_with_their_lengths_unstrained_and_here_ang": ["12 Ti–Al: 2.88 to 3.43", "12 Ti–C: 2.10 to 2.12", "6 Al–Al: 3.05 to 2.98"], "structure": {"cell_ang": [[2.984, 0.0, 0.0], [-1.492, 2.584, 0.0], [0.0, 0.0, 16.798]], "atoms_ang": ["Ti 0.000 1.723 9.630", "Ti 1.492 0.861 1.231", "Ti 1.492 0.861 7.167", "Ti 0.000 1.723 15.566", "Al 0.000 1.723 4.199", "Al 1.492 0.861 12.598", "C 0.000 0.000 0.000", "C 0.000 0.000 8.399"]}}, "run_times": ["r²SCAN relaxation of the crystal, in VASP (8 atoms): 988 s on 32 vCPUs (AMD EPYC).", "r²SCAN relaxations along the path, in VASP, 2 runs (8 atoms): 360 to 1,259 s each on 32 vCPUs (AMD EPYC, Intel Xeon).", "r²SCAN single point at the peak, and a trial of moments, in VASP (8 atoms): 396 s on 32 vCPUs (AMD EPYC).", "r²SCAN phonons and stiffness of the unstrained crystal, in VASP (32 atoms): 6,806 s on 32 vCPUs (AMD EPYC).", "r²SCAN phonons and stiffness of the strained crystal, in VASP (32 atoms): 13,386 s on 32 vCPUs (AMD EPYC).", "PBEsol relaxation of the crystal, in VASP (8 atoms): 136 s on 32 vCPUs (AMD EPYC).", "PBEsol relaxations along the path, in VASP (8 atoms): 734 s on 32 vCPUs (AMD EPYC).", "RPBE relaxation of the crystal, in VASP (8 atoms): 148 s on 32 vCPUs (Intel Xeon).", "RPBE relaxations along the path, in VASP (8 atoms): 1,053 s on 32 vCPUs (AMD EPYC)."]}